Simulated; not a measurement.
{"film": "amorphous In–Ga–Zn oxide (In:Ga:Zn = 3:2:1)", "defect": "one added F", "series": "Added F atoms in amorphous In–Ga–Zn oxide (In:Ga:Zn = 3:2:1), from site to site", "method": "Plane-wave PAW DFT in our DFT code, at the one k-point (¼, ¼, ¼) and at the film's own fixed lattice. r²SCAN found the structures, with the middle of a smooth cutoff at 330 eV in the searches and then at 540 eV. HSE06, DD-PBE0 and HISS are single points at those structures, at 510 eV. DD-PBE0 has 1/ε∞ = 0.267 of exact exchange, by the film's calculated ε∞, and HISS is a double range-separated hybrid. An even number of electrons was relaxed without spin, and then tested for a lower magnetic state in r²SCAN, but not in the hybrids. \"HSE06, relaxed\" is no single point, but has each structure converged again in HSE06. At each charge DFT relaxed starting structures about the site. Where a first round of those gave a form of the wanted sort, with an even number of electrons, a learned potential proposed more. The lowest form of that sort was taken, which needn't be the lowest in the cell. Where hops were searched, it then settled, step by step, into any lower minimum that it reaches with its charge kept, either over less than 0.2 eV or, if that minimum is no hop away, by a way no higher than its lowest hop. The film wasn't annealed about it. Only the ion F⁻ was searched, between the film's atoms or in the place of an O that it pushes out. The first starts lay within about 3.5 Å of the chosen O, and were followed wherever they relaxed to. A hop moves the defect by over 1.5 Å, or changes which anions are bonded to each other. It keeps its charge all the way, and in r²SCAN has a barrier back of at least 0.15 eV. Ways on which the charge leaves for a band weren't aimed at, and don't count. A move of under 2.5 Å counts only if the ion both loses a metal and gains one. Changing places with an O was hardly searched. A hop may only cross the void that it's in, and leaving that can take several times as much, so the lowest doesn't show how mobile it is. A hop's barrier is r²SCAN's highest saddle over the start, with no zero-point energy or correction for images. Where it has several, those within 0.1 eV of that one were tested too, and some lower ones, as where its prefactor is large. Its rate adds the waiting time over any of them that lengthens the wait by a quarter or more in some method. An untested one may still be the slowest. A rate is along that one way, and counts no time in any minimum but the start. A hop's end may fall further. A single hop may be undone, so these aren't the activation energies of diffusion. Climbing-image nudged elastic bands (NEBs) ran towards the likeliest neighbouring minima. A saddle was sought at each hump, and any that converged was relaxed down both sides, until saddles, or NEBs with no hump, joined the two ends, or a few rounds had run. The lowest hops found are given, with each sort of end in turn. Rates are from harmonic transition-state theory with quantum modes and no thermal expansion, times Skodje and Truhlar's tunnelling factor for a parabolic barrier. A prefactor is one saddle's rate divided by exp(−barrier/kT), so it includes the zero-point energy, which the barrier leaves out. Every method's rate has r²SCAN's prefactor, in which any other mode within 15 cm⁻¹ of zero counts as 15. The modes are the whole cell's, at the lower cutoff. Structures and charges are r²SCAN's. A way that was still unjoined after a few rounds of NEBs was dropped, unless those put it under every joined hop, in which case more were run. In, Ga and Zn count as bonded to O, F or N within 2.65, 2.35 and 2.5 Å, and to Cl within 0.35 more. Two anions are bonded within 2.1 Å, or 2.3 with Cl. A metal's count of O leaves out an added O₂. Its bond to O is broken or made if it passes that length by 0.15 Å on both sides.", "film's_making": "The film is modelled by 8 cubic, periodic and stoichiometric cells of 174 atoms, with no surface and no hydrogen of their own. A learned potential cooled each from a melt, at 10 K/ps from 1,900 to 700 K, at no pressure. r²SCAN relaxed the cells to zero pressure, though a cube keeps a shear stress of about 1 GPa, and aged them: it put a vacancy (neutral, and +2) or a proton at each O, or a hydride beside each metal atom, relaxed, undid that and relaxed again, and kept any form that was over 0.04 eV lower with no O–O or metal–metal bond. A wider search can still find lower ones. A sputtered or ALD film isn't made so, and its structure may differ.", "known_errors": "At 14 sites of seven such defects in two compositions, r²SCAN's search was repeated with about twice the starts and paths. Two, of F and Cl in an O's place, found lower starts and hadn't ended. Of the others' 14 lowest barriers, eight stayed within 0.05 eV, and six fell, by 3 to 23%, so a lower hop is often missed. Converged again in cells four times as large, in r²SCAN at the lower cutoff, 13 barriers moved by 0.06 eV (root mean square; 4% of their mean), and one of them by about 20%. Another, which moves 26 atoms, didn't converge there. At the same structures, 94 r²SCAN barriers, none of them O₂'s, differed in VASP by 0.05 eV (root mean square; 4% of their mean), and the oxide ion's by 9%. Against the RPA at the same structures, 131 barriers of F, Cl, N₂ and the oxide ion differed by 8% in r²SCAN, 4% in HSE06, 5% in DD-PBE0 and 14% in HISS (root mean squares, over their mean of 1.3 eV). These defects' prefactors weren't tested, and nor was the harmonic approximation.", "lab_check": "We know of no measured barrier or rate that is surely this defect's, so these values are unchecked.", "cell": {"atoms": "In36 Ga24 Zn12 O102", "side_Å": 13.08, "film's_density_g/cm³": 6.15}, "site": "cell 8, site 107, an O that was chosen at random, apart from its cell's others", "charges": [{"charge": "−1", "start": {"it_is": "a fluoride ion", "its_anions": [{"atom": "F", "its_metals_(and_how_many_O_each_has)": "Zn at 2.06 Å (4 O), Zn at 2.16 Å (5 O), In at 2.58 Å (5 O)", "Bader_charge_e": -0.82}]}, "search": "42 relaxations at neighbouring places, 27 NEBs and 34 saddles, some of which may be the same", "hops": [{"hop": "F moves to another place", "its_move_Å": 4.31, "its_metals": {"kept": "In", "lost": "Zn2", "gained": "In2"}, "saddles_on_the_way": 2, "film's_change": {"furthest_move": "F by 4.31 Å", "move_over_0.5_Å": "1 F and 2 O", "bonds_broken": "2 In–O", "bonds_made": "1 In–O"}, "saddle": {"its_unstable_mode_moves_most": "F", "its_anions": [{"atom": "F", "its_metals_(and_how_many_O_each_has)": "Ga at 2.01 Å (4 O), In at 2.15 Å (5 O)", "Bader_charge_e": -0.8}], "atoms_within_3.5_Å_of_the_moving_F_xyz": "F 0.00 0.00 0.00; Ga -0.64 -1.35 1.35; In -1.51 0.63 -1.39; O 1.27 -1.16 1.69; O -2.03 -1.31 -0.13; O 0.22 1.67 -1.92; In 1.95 0.54 -1.74; O 2.56 0.97 0.28; Ga 1.77 0.67 2.12; O -2.02 2.27 -0.17; Zn -0.76 2.76 1.20; O -1.32 -0.48 2.85; Zn 2.71 -1.65 0.47; O 0.84 2.32 2.15; O 0.29 -3.30 -0.63; In -1.24 -2.59 -1.83; O -1.01 -0.94 -3.17", "imaginary_wavenumber_cm⁻¹": 115}, "end": {"it_is": "a fluoride ion", "its_anions": [{"atom": "F", "its_metals_(and_how_many_O_each_has)": "In at 2.15 Å (5 O), In at 2.16 Å (4 O), In at 2.50 Å (5 O)", "Bader_charge_e": -0.8}]}, "end_over_the_start_eV": {"r²SCAN": -0.03, "HSE06": 0.03, "DD-PBE0": 0.02, "HISS": 0.03, "HSE06, relaxed": 0.03}, "barrier_eV": {"r²SCAN": 1.03, "HSE06": 1.13, "DD-PBE0": 1.15, "HISS": 1.27, "HSE06, relaxed": 1.13}, "barrier's_range_across_methods": {"eV": 0.24, "percent_of_their_mean": 21}, "zero-point_change_eV": -0.03, "rates": {"100 °C": {"prefactor_THz": 5.0, "log10_of_the_rate_per_second": {"r²SCAN": -1.2, "HSE06": -2.6, "DD-PBE0": -2.8, "HISS": -4.4, "HSE06, relaxed": -2.5}, "range_in_decades": 3.2}, "250 °C": {"prefactor_THz": 4.2, "log10_of_the_rate_per_second": {"r²SCAN": 2.7, "HSE06": 1.7, "DD-PBE0": 1.6, "HISS": 0.4, "HSE06, relaxed": 1.8}, "range_in_decades": 2.3}, "400 °C": {"prefactor_THz": 4.0, "log10_of_the_rate_per_second": {"r²SCAN": 4.9, "HSE06": 4.1, "DD-PBE0": 4.0, "HISS": 3.1, "HSE06, relaxed": 4.2}, "range_in_decades": 1.8}}}, {"hop": "F moves to another place", "its_move_Å": 3.52, "its_metals": {"kept": "In", "lost": "Zn2", "gained": "In2"}, "saddles_on_the_way": 1, "film's_change": {"furthest_move": "F by 3.52 Å", "move_over_0.5_Å": "1 F and 1 O", "bonds_broken": "1 In–O"}, "saddle": {"its_unstable_mode_moves_most": "F", "its_anions": [{"atom": "F", "its_metals_(and_how_many_O_each_has)": "Zn at 2.02 Å (4 O), In at 2.24 Å (5 O)", "Bader_charge_e": -0.81}], "atoms_within_3.5_Å_of_the_moving_F_xyz": "F 0.00 0.00 0.00; Zn -0.77 1.44 1.19; In -1.79 -0.76 -1.11; O -2.01 1.22 -0.51; O -0.12 -1.88 -1.64; O 0.84 1.04 2.20; O 2.51 -0.54 0.20; Ga 1.61 -0.66 2.02; In 1.77 -1.06 -1.82; O 0.95 -2.39 1.41; In -0.36 2.45 -1.61; O -0.26 3.14 0.35; O -2.10 -2.49 0.13; Ga -0.86 -2.83 1.48", "imaginary_wavenumber_cm⁻¹": 150}, "end": {"it_is": "a fluoride ion", "its_anions": [{"atom": "F", "its_metals_(and_how_many_O_each_has)": "In at 2.13 Å (5 O), In at 2.32 Å (5 O), In at 2.39 Å (5 O)", "Bader_charge_e": -0.81}]}, "end_over_the_start_eV": {"r²SCAN": 0.13, "HSE06": 0.15, "DD-PBE0": 0.14, "HISS": 0.12, "HSE06, relaxed": 0.14}, "barrier_eV": {"r²SCAN": 1.06, "HSE06": 1.1, "DD-PBE0": 1.11, "HISS": 1.15, "HSE06, relaxed": 1.1}, "barrier's_range_across_methods": {"eV": 0.09, "percent_of_their_mean": 8}, "zero-point_change_eV": 0.0, "rates": {"100 °C": {"prefactor_THz": 2.1, "log10_of_the_rate_per_second": {"r²SCAN": -2.1, "HSE06": -2.6, "DD-PBE0": -2.6, "HISS": -3.2, "HSE06, relaxed": -2.5}, "range_in_decades": 1.2}, "250 °C": {"prefactor_THz": 2.1, "log10_of_the_rate_per_second": {"r²SCAN": 2.1, "HSE06": 1.7, "DD-PBE0": 1.7, "HISS": 1.2, "HSE06, relaxed": 1.8}, "range_in_decades": 0.8}, "400 °C": {"prefactor_THz": 2.2, "log10_of_the_rate_per_second": {"r²SCAN": 4.4, "HSE06": 4.1, "DD-PBE0": 4.0, "HISS": 3.7, "HSE06, relaxed": 4.1}, "range_in_decades": 0.7}}}], "barriers_of_the_other_hops_that_were_found,_in_r²SCAN_at_the_lower_cutoff_eV": [1.71, 1.74, 2.07, 2.08, 2.1, 2.25, 2.6], "notes": ["While its hops were searched, it settled 0.30 eV under the first search's lowest form, in r²SCAN, and they start from there."]}], "note_on_the_runs": "A run of rough relaxations has up to four, with the time of all and the steps of the longest.", "run_times": ["rough r²SCAN relaxations of a search, in our DFT code, 12 runs (175 atoms): 181 to 1,288 s each on 4 vCPUs (AMD EPYC, AMD EPYC 9755, Intel Xeon).", "rough r²SCAN bands, with their saddles and descents, in our DFT code, 27 runs (175 atoms): 420 to 4,208 s each on 4 vCPUs (AMD EPYC, AMD EPYC 9755, Intel Xeon).", "r²SCAN saddle search and single point, in our DFT code, 2 runs (175 atoms): 308 to 388 s each on 8 vCPUs (AMD EPYC 9755).", "single points in HSE06, DD-PBE0, HISS, with the search for lower states, in our DFT code, 4 runs (175 atoms): 40 to 43 s each on one H100.", "HSE06 saddle search and single point, in our DFT code, 2 runs (175 atoms): 30 to 31 s each on one H100.", "r²SCAN relaxation and single point, in our DFT code, 2 runs (175 atoms): 257 to 334 s each on 8 vCPUs (AMD EPYC 9755).", "HSE06 relaxation and single point, in our DFT code, 2 runs (175 atoms): 23 to 24 s each on one H100.", "the whole cell's rough r²SCAN force constants, by finite differences, in our DFT code, 3 runs (175 atoms): 222 to 225 s each on one H100."]}